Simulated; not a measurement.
{"formula": "Sr4AlSi3", "space_group": "Pmm2", "property": "orbital make-up of the electronic states", "method": {"name": "r²SCAN, with Löwdin's projections of the states", "program": "our DFT code", "known_error": "In our tests on 61 crystals, our DFT code and VASP agreed within 0.05 eV on a centre and 1 point on a share nine times in ten, but another choice of orbitals often changes a share by 10 to 60% of itself, and typically moves a centre by 0.1 eV, or by 0.3 for an early metal's d and 0.7 for a metal's p."}, "notes": ["Our DFT code projects the states on free atoms' orbitals, made orthogonal by Löwdin's method, and our own script averages over energy, so counts and shares are approximate.", "A shell's centre is the mean energy of the middle 80% of its filled states, over all its element's atoms, and its marks are the means around their 10% and 90% points. Its count includes its share of the bonds, so a formally empty shell has one too.", "Energies are from the Fermi level, and states are counted down to −17 eV. A shell may have gaps between its marks, so its centre is a mean and needn't be a level. Weight in a distant band can pull a mark far out, and the centre too.", "Densities of states are of both spins, and are converged to about 5%, except beside narrow peaks and in dips. Those at the Fermi level are averaged over about 0.1 eV, so beside a steep edge they take in its tail.", "The rest of the states lies in shells that aren't named, such as most elements' outer s, or in no orbital, as between the atoms. Most metals' empty p shells aren't projected on, so their neighbours' counts and shares take in part of that weight.", "The empty d shell of Sr is projected on for the shares, and not for the counts.", "The d shell of Sr is wide enough to take in part of the neighbours' states, so its weight at the Fermi level can be too high."], "values": {"filled_shells": {"Al 3p": {"electrons_per_atom": 2.8, "centre_eV": -1.7, "lower_mark_eV": -5.9, "upper_mark_eV": -0.3}, "Si 3p": {"electrons_per_atom": 3.6, "centre_eV": -2.22, "lower_mark_eV": -5.1, "upper_mark_eV": -0.8}}, "states_at_the_fermi_level_per_eV_per_atom": 0.25, "mean_states_per_eV_per_atom_in_ranges_from_the_fermi_level": {"−1.5 to 0 eV": 0.56, "−0.3 to 0 eV": 0.28, "0 to 0.3 eV": 0.3, "0 to 1.5 eV": 0.55}, "shares_at_the_fermi_level_percent": {"Sr 4d": 51, "Al 3p": 24, "Si 3p": 18, "the rest": 7}, "states_at_the_fermi_level_per_eV_per_atom_of_its_element": {"Sr 4d": 0.26, "Al 3p": 0.49, "Si 3p": 0.12}}, "structure": {"cell": {"a": 4.173, "b": 4.816, "c": 11.599}, "sites": [["Sr", "1a", 0, 0, 0], ["Sr", "1b", 0, 0.5, 0.4864], ["Sr", "1c", 0.5, 0, 0.2688], ["Sr", "1d", 0.5, 0.5, 0.7744], ["Al", "1a", 0, 0, 0.6883], ["Si", "1b", 0, 0.5, 0.1949], ["Si", "1c", 0.5, 0, 0.5618], ["Si", "1d", 0.5, 0.5, 0.0727]], "relaxed_in": "r²SCAN", "starting_structure": "a guess, made by putting other elements into another crystal's structure, and relaxing or resizing it with learned potentials"}, "ground_state": {"method": "r²SCAN", "program": "our DFT code", "energy_above_hull_meV_per_atom": 18, "magnetic_order": "none"}, "notes_on_the_results": {"notes": ["Within 1.5 eV of the Fermi level the density of states, per eV and atom and averaged over about 0.1 eV, is highest (0.93) at −1.30 eV. It stays above half of that from −1.78 to −0.63 eV, which reaches beyond those 1.5 eV. Within 1.5 eV of the Fermi level it is lowest (0.25) at the Fermi level."]}, "run_times": {"this_property": ["Our DFT code, r²SCAN single point with density of states, 2 runs (8 atoms, 216 k-points, 1,344-point k-mesh for the density of states): 33 to 35 s each on 16 vCPUs (AMD EPYC).", "Of these, the runs added for the analysis of the shells (methods run: r²SCAN) used 9.3 vCPU-minutes.", "Of these, the runs added for the analysis of the Fermi level (methods run: r²SCAN) used 8.8 vCPU-minutes.", "A calculation may also rest on runs that weren't added for it."]}}